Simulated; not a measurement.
{"property": "cleavage with guests", "host": "Al2O3", "host_structure": "corundum-type", "plane": "(0 1 -1 2)", "guest": "Si on Al sites", "coverage": "2.05 per nm², which is 1 in 2 of the plane's own cells", "series": ["The cleavage of corundum-type Al2O3 on (0 1 -1 2), with guests on Al sites, 1 in 2 cells", "The cleavage of corundum-type Al2O3 on (0 1 -1 2), with Si on Al sites"], "definition": "The guests lie in an ordered sheet at the cut. The work of separation is the energy to part the crystal at a cut, per unit area, and so is the sum of the two new faces' energies. The rigid one moves the two sides apart with no atom relaxed, and the traction is its slope with the opening. The relaxed work's change for each guest is the guest's energy on the new face less that in the crystal, which is the segregation energy in Rice and Wang's theory of embrittlement. A negative one weakens the crystal. The number of guests is fixed, as in a fast fracture, and every cell is neutral. The relaxed work takes them from their lowest form in the crystal to their lowest on a face, and the rigid one parts the crystal as it has relaxed around them. The rigid values are those of one cut. The cut one layer further along, or one that leaves the guests on the other half, can be weaker. Other defects of the same atoms in the crystal, such as an interstitial guest beside a vacancy, weren't searched, and may be lower. The z axis is the plane's normal, so a slab's upper face is (0 1 -1 2).", "method": "r²SCAN in VASP 6.6.1 (a patched build), on 60 sites that are 10.4 Å thick, in a cell of 6.99 × 6.99 Å at 94°, with about 12.5 Å of vacuum once they're apart. The learned potential PET-MAD ranked the plane's cuts, of which r²SCAN's lowest was taken, and searched the clean faces for a reconstruction in this cell. It then relaxed the guest from the faces' outermost Al sites, and from each sort of Al site in the crystal, in 50 relaxations. r²SCAN relaxed the lowest forms, and every value and structure here is DFT's. In the crystal the plane's lattice and the cell's lean were held, and its height relaxed on the coarser mesh, so the traction at no opening isn't quite zero. Moments were tried with the guest in the crystal and on a face. Proposed forms in which a layer peels off were left out, since in a metastable crystal they begin another phase. So were clean faces on which the search's heat or hard shakes had put an atom on another element's site, or sunk one metal below another, which takes diffusion. The slab's middle, with 20 of its atoms, was held as in the crystal. The rest was relaxed on 4 k-points, and the energy is on 15 k-points, with Gaussian smearing of 0.07 eV and, where its faces differ, a dipole correction. A relaxation had that only if the slab has a gap and its two vacuum levels differ by over 1 eV. The closed cell has the same points in the plane, and its cut was opened by lengthening its third vector, with fewer points along that as it opens. All values are from plane waves to 600 eV and the PAW datasets Al, O_GW_new and Si. Stresses were corrected for the basis's Pulay stress. Moments, parallel on each face, were tried on the atoms that lose bonds, in the rigid cut and in any low slab with a gap under 0.6 eV. A magnetic state is given if it's over 4 meV lower, so where moments are just setting in, a traction can be too high by a few per cent of the peak. PBEsol and r²SCAN+rVV10 repeated the key energies, and the traction at r²SCAN's peak, as single points on its structures, strained to their own lattices, but for r²SCAN+rVV10, which is on r²SCAN's. HSE06 repeated the relaxed work on the unstrained structures and 8 k-points, with r²SCAN's change to the finer mesh added. The other functionals had the starting moments of r²SCAN's magnetic states, and tried no others. Bader's charges are from critic2. Neighbours are listed out to 2.26 Å, or to 1.22 times the nearest one's distance if that is more, and gaps are those on the k-mesh. There is no spin–orbit coupling, zero-point motion or temperature.", "known_errors": "Values of this sort haven't been checked against measurements. In a few tests, a finer k-mesh, a thicker slab or single points in a second code, our DFT code, moved a guest's change in the relaxed work by about 0.01 eV, or under 1% of its cell's work. A harder search of 9 random cases moved none by over 0.01 eV. Those forms are included, but a face, or a guest on a site, may have a lower one too. The changes in the rigid work and the traction depend far more on the guest's form, and on how it lies to the cut: with N in AlN, two equally low forms give the first as 0.0 and −1.0 eV. ", "doubts": ["Some of these results are doubtful; see the notes after them."], "change_in_the_relaxed_work_eV_per_guest": {"r2SCAN": -2.81, "PBEsol": -2.53, "r2SCAN+rVV10": -2.82, "HSE06": -2.75}, "agreement_on_that_change": "The methods agree on the sign. They span 0.29 eV, or 11% of their mean size.", "change_in_the_relaxed_work_percent": {"r2SCAN": -23.5, "PBEsol": -22.4, "r2SCAN+rVV10": -21.1, "HSE06": -24.8}, "change_in_the_rigid_work_eV_per_guest": {"r2SCAN": -1.34, "PBEsol": -1.17, "r2SCAN+rVV10": -1.34}, "change_in_the_peak_traction_percent": {"r2SCAN": -5.5, "PBEsol": -5.7, "r2SCAN+rVV10": -5.4}, "agreement_on_the_traction's_change": "The methods agree on the sign. They span 0.3 percentage points, or 5% of their mean size.", "relaxed_work_of_separation_J_per_m2": {"with_guests": {"r2SCAN": 3.01, "PBEsol": 2.85, "r2SCAN+rVV10": 3.47, "HSE06": 2.73}, "clean": {"r2SCAN": 3.94, "PBEsol": 3.68, "r2SCAN+rVV10": 4.4, "HSE06": 3.64}}, "peak_traction_GPa": {"with_guests": {"r2SCAN": 40.7, "PBEsol": 37.9, "r2SCAN+rVV10": 42.0}, "clean": {"r2SCAN": 43.1, "PBEsol": 40.2, "r2SCAN+rVV10": 44.4}}, "cut": {"bonds_broken_in_the_cell": "8 Al–O of 1.86 Å", "outermost_atoms": "4 O on both faces", "gap_between_its_atomic_planes_ang": 1.35}, "perfect_crystal_r2SCAN": {"space_group": "R-3c (167)", "conventional_cell_to_which_the_indices_refer": {"a_ang": 4.755, "c_ang": 12.986, "gamma": 120.0}, "gap_eV": 7.19, "atoms": [{"element": "O", "neighbours_ang": "2 Al at 1.855, 2 Al at 1.967", "bader_charge_e": -1.68}, {"element": "Al", "neighbours_ang": "3 O at 1.855, 3 O at 1.967", "bader_charge_e": 2.52}]}, "guest_in_the_crystal_r2SCAN": {"distance_from_the_cut's_middle_ang": 0.91, "neighbours_ang": "3 O at 1.728", "bader_charge_e": 2.44, "moment_muB": 0.39, "expansion_along_the_normal_ang": 0.06, "gap_eV": 1.5, "starts_on_the_coarser_mesh": [{"start": "one of the search's", "energy_eV": 0.46, "distance_from_the_cut's_middle_ang": 0.94, "neighbours_ang": "3 O at 1.756, 1 O at 2.243, 1 O at 2.261"}, {"start": "a trial of moments on every atom", "ended": "as the one given"}, {"start": "a shake of the best", "energy_eV": 0.0}], "structure": {"cell_ang": [[4.755, -5.126, 0.0], [4.755, 5.126, 0.0], [-2.378, -1.492, 10.492]], "atoms_ang": ["O -1.656 6.357 0.680", "O -0.731 3.786 0.684", "Al 2.397 -0.562 1.086", "Al 0.017 7.078 1.022", "O 0.923 5.654 1.775", "O 1.458 3.106 1.751", "Al 2.379 1.668 2.467", "Al 0.010 9.356 2.492", "O 3.111 4.991 2.821", "O 4.034 2.441 2.790", "O 0.740 4.120 4.178", "O 1.652 1.569 4.168", "Al 4.764 -2.785 4.542", "Al 2.382 4.897 4.534", "O 3.309 3.450 5.214", "O 3.852 0.868 5.182", "Al 4.750 -0.557 5.973", "Al 2.378 7.138 5.942", "O 5.497 2.782 6.284", "O 6.401 0.217 6.316", "O 3.207 1.841 7.526", "O 4.046 -0.675 7.688", "Al 7.128 -4.904 8.079", "Al 4.750 2.665 7.966", "O 5.658 1.252 8.756", "O 6.245 -1.279 8.809", "Al 4.748 4.928 9.442", "O 7.846 0.576 9.816", "O 8.729 -1.944 9.883", "O 3.104 6.341 0.689", "O 4.040 3.850 0.672", "Al 7.097 -0.555 1.051", "Al 4.754 7.126 1.038", "O 5.677 5.675 1.765", "O 6.208 3.105 1.742", "Al 7.140 1.660 2.470", "Al 4.760 9.337 2.487", "O 7.863 4.989 2.818", "O 8.786 2.432 2.824", "O 5.497 4.129 4.168", "O 6.413 1.567 4.168", "Al 9.514 -2.790 4.519", "Al 7.142 4.898 4.542", "O 8.068 3.446 5.241", "O 8.594 0.889 5.250", "Al 9.521 -0.559 5.965", "Al 7.146 7.120 5.931", "O 10.256 2.781 6.323", "O 11.172 0.202 6.298", "O 7.829 1.922 7.661", "O 8.735 -0.694 7.659", "Al 11.896 -4.952 8.015", "Al 9.489 2.651 8.013", "O 10.317 1.169 8.629", "O 10.925 -1.331 8.742", "Al 11.874 -2.742 9.458", "Al 9.496 4.918 9.461", "O 12.621 0.409 9.856", "O 13.565 -2.038 9.817", "Si 7.132 -2.532 9.605"]}}, "guest_on_a_face_r2SCAN": {"face": "upper", "height_over_the_host's_outermost_atom_ang": -0.18, "neighbours_ang": "1 O at 1.689, 1 O at 1.746, 1 O at 1.971, 1 O at 2.029, 1 O at 2.130", "bader_charge_e": 2.43, "moment_muB": 0.29, "slab_gap_eV": 2.08, "ionisation_energy_of_the_highest_filled_level_which_may_be_a_surface_state_eV": {"upper_face": 4.46, "lower_face": 3.88}, "moment_muB_per_cell": 1.0, "starts_on_the_coarser_mesh": [{"start": "one of the search's", "energy_eV": 0.61, "face": "upper", "height_over_the_host's_outermost_atom_ang": -0.19, "neighbours_ang": "1 O at 1.689, 1 O at 1.745, 1 O at 1.960, 1 O at 2.034, 1 O at 2.137"}, {"start": "a trial of moments", "ended": "as the one given"}, {"start": "a shake of the best", "energy_eV": 0.0}], "structure": {"cell_ang": [[4.755, -5.126, 0.0], [4.755, 5.126, 0.0], [0.0, 0.0, 21.6]], "atoms_ang": ["O -1.614 6.247 6.294", "O -0.764 3.684 6.294", "Al 2.515 -0.547 6.700", "Al -0.137 7.141 6.700", "O 0.931 5.665 7.220", "O 1.447 3.102 7.220", "Al 2.360 1.656 7.985", "Al 0.018 9.345 7.985", "O 3.111 4.960 8.424", "O 4.022 2.397 8.425", "O 0.728 4.131 9.728", "O 1.649 1.568 9.728", "Al 4.755 -2.787 10.085", "Al 2.378 4.902 10.085", "O 3.299 3.456 10.793", "O 3.834 0.893 10.793", "Al 4.755 -0.554 11.501", "Al 2.378 7.135 11.501", "O 5.484 2.780 11.858", "O 6.405 0.217 11.858", "O 3.068 1.967 13.237", "O 4.013 -0.592 13.154", "Al 7.108 -4.982 13.597", "Al 4.766 2.676 13.583", "O 5.694 1.247 14.358", "O 6.216 -1.318 14.305", "Al 4.628 4.892 14.870", "O 7.904 0.642 15.281", "O 8.749 -1.944 15.268", "O 3.142 6.247 6.294", "O 3.991 3.684 6.295", "Al 7.270 -0.547 6.700", "Al 4.618 7.142 6.700", "O 5.686 5.665 7.220", "O 6.203 3.102 7.220", "Al 7.116 1.656 7.985", "Al 4.773 9.344 7.985", "O 7.867 4.961 8.425", "O 8.778 2.397 8.424", "O 5.484 4.131 9.728", "O 6.405 1.568 9.728", "Al 9.511 -2.787 10.085", "Al 7.133 4.902 10.085", "O 8.054 3.456 10.793", "O 8.590 0.893 10.793", "Al 9.511 -0.554 11.501", "Al 7.133 7.135 11.501", "O 10.239 2.780 11.858", "O 11.160 0.217 11.858", "O 7.878 1.944 13.156", "O 8.780 -0.638 13.160", "Al 11.882 -5.007 13.584", "Al 9.566 2.670 13.603", "O 10.433 1.195 14.317", "O 10.956 -1.322 14.385", "Al 12.040 -2.803 14.874", "Al 9.413 4.874 14.859", "O 12.688 0.681 15.287", "O 13.511 -1.899 15.269", "Si 7.314 -2.822 15.111"]}}, "clean_slab_r2SCAN": {"slab_gap_eV": 4.82, "ionisation_energy_of_the_highest_filled_level_which_may_be_a_surface_state_eV": 6.54, "largest_move_from_the_crystal's_sites_ang": 0.17}, "rigid_opening_with_guests_r2SCAN": {"columns": ["opening_ang", "energy_J_per_m2", "traction_GPa", "gap_eV", "largest_moment_muB"], "rows": ["0 | 0.0 | -0.06 | 1.5 | 0.39", "0.25 | 0.592 | 37.7 | 1.36 | 0.38", "0.38 | 1.109 | 40.7 | 1.31 | 0.37", "0.45 | 1.392 | 40.2 | 1.29 | 0.37", "0.65 | 2.148 | 34.8 | 1.3 | 0.36", "0.9 | 2.906 | 25.8 | 1.36 | 0.35", "1.4 | 3.819 | 12.2 | 1.5 | 0.32", "2.2 | 4.371 | 3.46 | 1.59 | 0.3", "apart | 4.582 | – | 1.71 | 0.29"]}, "rigid_opening_clean_r2SCAN": {"columns": ["opening_ang", "energy_J_per_m2", "traction_GPa", "gap_eV"], "rows": ["0 | 0.0 | -0.03 | 7.19", "0.25 | 0.601 | 38.8 | 6.73", "0.4 | 1.225 | 43.1 | 6.26", "0.45 | 1.44 | 42.9 | 6.1", "0.65 | 2.259 | 38.2 | 5.46", "0.9 | 3.101 | 29.1 | 4.77", "1.4 | 4.142 | 14.0 | 3.81", "2.2 | 4.78 | 4.02 | 3.18", "apart | 5.023 | – | 3.42"]}, "notes_on_the_results": {"doubts": ["The clean slab's relaxation reaches its held middle, whose bonds changed by up to 2.1% and whose forces reach 0.5 eV/Å. So a thicker slab may give a lower work."]}, "run_times": ["r²SCAN relaxation of the crystal, in VASP (10 atoms): 215 s on 32 vCPUs (Intel Xeon).", "a search of cuts and their faces on the learned potential PET-MAD (30 atoms): 221 s on 16 vCPUs (AMD EPYC).", "r²SCAN relaxation of a slab, in VASP (30 atoms): 1,059 s on 16 vCPUs (Intel Xeon).", "r²SCAN relaxation of a slab, from a shake, in VASP (30 atoms): 565 s on 16 vCPUs (AMD EPYC).", "a search of faces in a wider cell on the learned potential PET-MAD (60 atoms): 406 s on 16 vCPUs (Intel Xeon).", "r²SCAN relaxation of a slab, in VASP, 3 runs (60 atoms): 320 to 2,403 s each on 32 vCPUs (AMD EPYC).", "r²SCAN relaxation of a slab, from a shake, in VASP, 2 runs (60 atoms): 2,102 to 2,267 s each on 32 vCPUs (AMD EPYC).", "a search of a guest's sites on the learned potential PET-MAD (60 atoms): 311 s on 16 vCPUs (AMD EPYC).", "r²SCAN single point of the closed cell, in VASP, 5 runs (60 atoms): 110 to 1,128 s each on 32 vCPUs (AMD EPYC, Intel Xeon).", "r²SCAN single point of a slab, in VASP, 7 runs (60 atoms): 356 to 2,588 s each on 32 vCPUs (AMD EPYC, Intel Xeon).", "r²SCAN single point of a partly opened cut, in VASP, 16 runs (60 atoms): 324 to 3,499 s each on 32 vCPUs (AMD EPYC, Intel Xeon).", "PBEsol relaxation of the crystal, in VASP (10 atoms): 32 s on 32 vCPUs (AMD EPYC).", "PBEsol single point of the closed cell, in VASP, 2 runs (60 atoms): 325 to 774 s each on 32 vCPUs (AMD EPYC).", "PBEsol single point of a slab, in VASP, 4 runs (60 atoms): 357 to 1,094 s each on 32 vCPUs (AMD EPYC, Intel Xeon).", "PBEsol single point of a partly opened cut, in VASP, 2 runs (60 atoms): 355 to 1,131 s each on 32 vCPUs (AMD EPYC, Intel Xeon).", "r²SCAN+rVV10 single point of the closed cell, in VASP, 2 runs (60 atoms): 525 to 1,332 s each on 32 vCPUs (AMD EPYC, Intel Xeon).", "r²SCAN+rVV10 single point of a slab, in VASP, 4 runs (60 atoms): 544 to 1,834 s each on 32 vCPUs (AMD EPYC).", "r²SCAN+rVV10 single point of a partly opened cut, in VASP, 2 runs (60 atoms): 859 to 1,277 s each on 32 vCPUs (AMD EPYC, Intel Xeon).", "HSE06 single point of the closed cell, in VASP, 2 runs (60 atoms): 3,946 to 6,873 s each on 32 vCPUs (AMD EPYC).", "HSE06 single point of a slab, in VASP, 2 runs (60 atoms): 3,462 to 14,074 s each on 32 vCPUs (AMD EPYC).", "r²SCAN relaxation of the crystal with its guest, in VASP, 2 runs (60 atoms): 1,238 to 2,236 s each on 32 vCPUs (AMD EPYC).", "r²SCAN relaxation of the crystal with its guest, from a shake, in VASP (60 atoms): 2,679 s on 32 vCPUs (AMD EPYC)."]}